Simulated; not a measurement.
{"formula": "ZnCo4Se8", "space_group": "F-43m", "property": "plasma frequency and Fermi velocity", "method": {"name": "r²SCAN", "program": "The DFT code and BoltzTraP2 26.3.1", "known_error": "In our tests on 28 metals, its plasma frequencies missed the measured ones by 13% in the median and were mostly too high, most of all in the magnets Fe and FeSn, at 1.7 and 2.6 times the measured."}, "notes": ["BoltzTraP2 interpolated the bands from 45 irreducible k-points. The sums over the Fermi surface are at 300 K, without spin–orbit coupling. The plasma frequency is Drude's, unscreened. All electrons are taken to have one mean free path λ, which isn't calculated. Correlations that make electrons heavier are left out."], "values": {"plasma_frequency_eV": 2.26, "rms_fermi_velocity_1e5_m_per_s": 2.36, "resistivity_times_mean_free_path_1e-16_ohm_m2": 24.1}, "structure": {"cell": {"a": 9.989}, "sites": [["Zn", "4a", 0, 0, 0], ["Co", "16e", 0.3779, 0.3779, 0.3779], ["Se", "16e", 0.1386, 0.1386, 0.1386], ["Se", "16e", 0.6131, 0.6131, 0.6131]], "relaxed_in": "r²SCAN", "starting_structure": "a guess, made by putting other elements into a known structure and scaling its cell"}, "ground_state": {"method": "r²SCAN", "program": "dft", "energy_above_hull_meV_per_atom": 49, "magnetic_order": "none"}, "notes_on_the_results": {"notes": ["On their own k-mesh, these sums have 0.67 states per eV and atom at the Fermi level."]}, "run_times": {"this_property": ["r²SCAN single point with band energies, 2 runs (13 atoms, 6×6×6 k-mesh): 30 s (bands at 20 k-points) and 42 s (bands at 45 k-points) on 4 vCPUs (Intel Xeon).", "r²SCAN single point with band energies (13 atoms, 6×6×6 k-mesh, bands at 320 k-points): 45 s on 16 vCPUs (Intel Xeon).", "BoltzTraP2, band interpolation and Boltzmann transport, 2 runs (13 atoms, 5 bands): 3 s (20 irreducible k-points) and 3 s (45 irreducible k-points) on 4 vCPUs (AMD EPYC).", "Together these used 17 vCPU-minutes."]}}